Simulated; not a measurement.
{"material": "amorphous Si₇₆La₁₅Y₉ oxide", "family": "silicate, aluminate and oxynitride glasses", "design": {"Al": 0, "Mg": 0, "Sr": 0, "La": 15, "Y": 9, "Sc": 0, "Ta": 0, "Ti": 0, "nitrogen": 0}, "nominal_atomic_percent": {"Si": 26.39, "La": 5.21, "Y": 3.12, "O": 65.28}, "method": "One small cell of this glass, which a learned potential quenched from the melt. r²SCAN in the DFT code relaxed the atoms without spin, in a cell whose volume the potential had set, and HSE06 was run on the result. A gap lies between a cell's highest filled and lowest empty levels at Γ, so tail and defect states count. The formation energy is from the elements' crystals and O₂ and N₂ molecules, with no correction. The quench is many orders of magnitude faster than any real melt's, and the glass has no hydrogen or pores, so a deposited film may be denser or lighter. This composition may crystallise or unmix when it is really melted.", "check_against_measurements": "None of these values has been checked against measurements.", "atoms_in_the_cell": {"La": 4, "O": 51, "Si": 21, "Y": 2}, "shows_crystalline_order": false, "formation_energy_ev_per_atom": -3.075, "r2scan_gap_ev": 4.537, "hse06_gap_ev": 5.689, "relaxation": {"converged": true, "steps": 12, "energy_change_ev": -0.144, "largest_force_left_ev_per_angstrom": 0.038}, "structure_from_the_learned_potential": {"cubic_cell_side_angstrom": 10.519, "positions_angstrom": {"La": [[7.911, 8.466, 5.889], [9.013, 4.939, 7.277], [2.441, 5.388, 6.991], [2.35, 2.79, 9.61]], "O": [[3.295, 0.769, 2.864], [4.701, 7.772, 5.028], [5.74, 9.381, 6.668], [8.327, 7.147, 8.124], [3.677, 2.134, 0.714], [3.463, 8.515, 2.856], [7.89, 6.381, 5.135], [6.353, 9.788, 0.783], [6.398, 2.484, 9.469], [5.496, 10.302, 8.958], [1.469, 9.838, 3.844], [0.766, 5.683, 3.113], [8.271, 1.676, 3.591], [4.063, 5.909, 3.16], [1.918, 9.695, 1.161], [1.472, 7.41, 7.399], [9.509, 10.19, 4.644], [8.302, 6.349, 0.169], [7.067, 9.785, 4.236], [6.575, 4.409, 7.728], [10.077, 2.308, 5.497], [5.805, 1.659, 7.106], [7.875, 10.513, 7.454], [8.362, 3.995, 4.806], [1.15, 1.766, 8.206], [0.637, 9.718, 6.476], [6.276, 7.789, 9.639], [1.495, 7.318, 0.039], [2.275, 7.004, 4.747], [10.079, 3.397, 2.905], [8.306, 1.065, 0.022], [3.194, 9.307, 6.736], [8.573, 8.956, 10.186], [4.25, 3.565, 8.281], [5.974, 5.235, 0.497], [3.419, 4.388, 5.228], [2.017, 3.165, 2.498], [8.66, 10.048, 2.094], [5.939, 4.753, 4.489], [7.718, 5.364, 2.577], [4.449, 7.066, 7.531], [4.487, 3.182, 3.077], [8.168, 3.714, 0.514], [0.337, 5.436, 5.741], [0.92, 4.71, 0.763], [3.934, 8.632, 10.374], [8.879, 2.792, 8.59], [2.92, 5.352, 9.641], [0.534, 5.221, 8.78], [1.781, 9.475, 9.022], [10.402, 7.83, 4.645]], "Si": [[8.265, 0.063, 3.579], [0.748, 6.419, 4.552], [7.437, 5.184, 4.169], [1.38, 5.756, 10.063], [7.964, 2.539, 9.921], [4.474, 8.331, 6.541], [3.652, 7.288, 3.885], [0.819, 4.242, 2.34], [5.449, 9.161, 10.099], [2.572, 9.866, 2.649], [3.403, 2.297, 2.275], [9.285, 2.8, 4.198], [7.966, 10.126, 0.642], [7.951, 7.547, 9.644], [4.434, 4.514, 4.007], [6.265, 0.161, 7.566], [0.354, 9.384, 4.864], [7.489, 5.144, 0.972], [1.78, 8.95, 7.472], [5.77, 3.02, 8.046], [2.279, 8.75, 10.404]], "Y": [[5.091, 5.668, 9.16], [9.882, 1.216, 7.306]]}}, "structure_relaxed_by_dft": {"cubic_cell_side_angstrom": 10.519, "positions_angstrom": {"La": [[7.813, 8.476, 5.841], [8.989, 4.982, 7.327], [2.437, 5.309, 6.996], [2.347, 2.777, 9.714]], "O": [[3.224, 0.795, 2.948], [4.726, 7.77, 5.031], [5.721, 9.392, 6.693], [8.32, 7.193, 8.102], [3.743, 1.954, 0.715], [3.455, 8.542, 2.889], [7.889, 6.368, 5.12], [6.366, 9.79, 0.801], [6.389, 2.474, 9.507], [5.503, 10.314, 8.979], [1.383, 9.803, 3.794], [0.845, 5.668, 3.133], [8.337, 1.661, 3.578], [4.066, 5.929, 3.147], [1.957, 9.735, 1.153], [1.501, 7.367, 7.47], [9.459, 10.128, 4.68], [8.298, 6.349, 0.122], [7.03, 9.814, 4.172], [6.572, 4.43, 7.811], [10.11, 2.302, 5.508], [5.801, 1.685, 7.142], [7.859, 10.514, 7.453], [8.384, 3.98, 4.776], [1.147, 1.822, 8.246], [0.636, 9.673, 6.478], [6.279, 7.796, 9.645], [1.492, 7.355, 0.032], [2.295, 7.011, 4.783], [10.149, 3.383, 2.917], [8.316, 1.068, 0.019], [3.174, 9.288, 6.712], [8.573, 8.972, 10.172], [4.247, 3.59, 8.337], [5.981, 5.218, 0.507], [3.447, 4.392, 5.203], [2.064, 3.198, 2.3], [8.682, 10.041, 2.088], [5.959, 4.749, 4.438], [7.763, 5.366, 2.55], [4.435, 7.053, 7.515], [4.494, 3.191, 3.027], [8.197, 3.728, 0.478], [0.368, 5.404, 5.749], [0.83, 4.779, 0.754], [3.945, 8.635, 10.369], [8.853, 2.785, 8.568], [2.83, 5.341, 9.614], [0.4, 5.298, 8.803], [1.806, 9.492, 9.005], [10.398, 7.781, 4.663]], "Si": [[8.269, 0.056, 3.569], [0.779, 6.398, 4.571], [7.465, 5.168, 4.139], [1.312, 5.797, 10.043], [7.957, 2.539, 9.91], [4.467, 8.331, 6.544], [3.658, 7.292, 3.901], [0.843, 4.261, 2.31], [5.464, 9.17, 10.114], [2.554, 9.878, 2.672], [3.434, 2.265, 2.239], [9.33, 2.792, 4.2], [7.974, 10.133, 0.642], [7.951, 7.566, 9.624], [4.441, 4.516, 3.971], [6.264, 0.182, 7.587], [0.331, 9.338, 4.871], [7.505, 5.142, 0.948], [1.785, 8.901, 7.468], [5.761, 3.035, 8.1], [2.288, 8.773, 10.395]], "Y": [[5.04, 5.681, 9.208], [9.913, 1.219, 7.331]]}}, "run_times": ["a learned potential's quench at 7 K/ps in LAMMPS, 4 melts to a run, 4 runs (398 to 400 atoms): 3,078 to 4,224 s each on 4 vCPUs (AMD EPYC).", "a learned potential's quench of 6 small cells in LAMMPS (78 atoms): 252 s on 4 vCPUs (AMD EPYC).", "r²SCAN relaxation, 6 runs (78 to 83 atoms): 47 to 75 s each on 16 vCPUs (AMD EPYC, Intel Xeon).", "r²SCAN single point, 6 runs (78 to 83 atoms): 7 to 9 s each on 16 vCPUs (AMD EPYC, Intel Xeon).", "HSE06 single point, 6 runs (78 to 83 atoms): 13 to 27 s each on 16 vCPUs (AMD EPYC, Intel Xeon)."]}